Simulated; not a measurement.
{"material": "P6₃mc AlN(10-10) on R-3m Ba₃Nb₂O₈(0001)", "family": "junctions of semiconductors and insulators", "design": {"substrate": "Ba3Nb2O8", "film": "AlN", "fit": 1}, "method": "One abrupt interface between two stoichiometric slabs in vacuum, at 0 K, with the film strained to the substrate. Indices are on the axes of each space group's standard setting. Each crystal was relaxed beforehand in r²SCAN+rVV10 in VASP. The learned potential PET-MAD ranked its faces and endings, and with D3 chose the arrangement, and but for magnetic metals and some other magnets set the film's thinning and inner displacements and each slab's far face, which DFT holds as they are. r²SCAN+rVV10 in our DFT code (PAW, 480 eV, dipole correction) relaxed up to 6 Å on each side of the interface, and the same atoms of each slab alone, for up to three pairs of endings. The values are those of the pair with the highest work of separation less the cost of its two cuts, which is the potential's less what the bare slabs gain in DFT. Band edges are those of the unstrained bulk crystals in HSE06, plus any spin–orbit shift from r²SCAN in VASP, lined up by the atoms' potentials in each slab's middle, and followed to the interface along any field there.", "check_against_measurements": {"summary": "The valence offsets were compared with published measurements on 103 pairs, whatever face was measured, and the conduction offsets on 40, many of them derived from measured gaps. They were 0.91 and 0.93 eV off (root mean square). Half of the valence offsets were within 0.38 eV, but 19 missed by over 1 eV, and the worst by 3.9 eV. Sorted afterwards, those with a face that is said to be made neutral by a partly filled plane, or with a warning of a field, did no better than predicting no change, and those with a gap of over 6 eV were about 1.2 eV off. The work and the dipole are unchecked. About a fifth of the library was added after this comparison: most of its magnets, ordered alloys and semimetals, every crystal of over 24 atoms, and those with Pr, Nd or a noble gas.", "properties": {"valence offset": {"bar": "missed, with a mean error in a change of 0.92 eV, against a bar of 0.35 and 1.76 for predicting no change", "least_change_taken_as_resolved": "0.95 eV"}, "conduction offset": {"bar": "missed, with a mean error in a change of 0.70 eV, against a bar of 0.35 and 1.42 for predicting no change", "least_change_taken_as_resolved": "0.95 eV"}}}, "known_limit": "Our DFT code often warns that a k-mesh, which is shifted off Γ, lacks the crystal's symmetry. For 107 bulk crystals with that warning, the HSE06 gaps were within 0.1 eV of VASP's. Its effect on the slabs is untested.", "warnings": ["Nothing tests how far the two crystals would react in time, or whether this interface could be grown. Other faces, endings or oxygen contents can give very different values."], "substrate": {"formula": "Ba3Nb2O8", "space_group": "R-3m", "lattice_lengths_A": [6.006, 6.006, 21.349], "face": "(0001)", "cells_in_the_ending": 1, "outer_planes_before_relaxing": "Ba, O₃ at 0.7 Å, Nb at 1.3 Å, O at 2.6 Å", "on_the_relaxed_bare_face": "each element's outermost atom lies at a depth of 0.0 Å for Ba, 0.5 Å for O and 1.2 Å for Nb", "hse06_gap_eV": 6.19, "r2scan_rvv10_gap_without_spin_orbit_coupling_eV": 5.24, "spin_orbit_coupling_included": true, "bare_ionisation_energy_eV": 5.42, "bare_electron_affinity_eV": -0.77}, "film": {"formula": "AlN", "space_group": "P6_3mc", "lattice_lengths_A": [3.102, 3.102, 4.972], "face": "(10-10)", "cells_in_the_ending": 1, "outer_planes_before_relaxing": "AlN, AlN at 0.9 Å, AlN at 2.7 Å", "on_the_relaxed_bare_face": "each element's outermost atom lies at a depth of 0.0 Å for N and 0.2 Å for Al", "note": "The lattice lengths are the unstrained crystal's, and the bare levels the strained film's.", "hse06_gap_eV": 5.64, "r2scan_rvv10_gap_without_spin_orbit_coupling_eV": 4.88, "spin_orbit_coupling_included": false, "bare_ionisation_energy_eV": 6.93, "bare_electron_affinity_eV": 1.28}, "fit": "2 cells of AlN(10-10) on 1 of Ba₃Nb₂O₈(0001), with [1-213] along [1-210], in 31.2 Å² and 95 atoms; the film is strained by +4.6% and −3.2% in the plane and +0.0% along its normal", "values": {"valence_offset_eV": 3.53, "conduction_offset_eV": 2.98, "work_of_separation_J_per_m2": 1.92, "shortest_distance_across_A": 1.93, "interface_dipole_eV": 5.04, "alignment": "staggered (type II), with the lower conduction edge in Ba₃Nb₂O₈ and the higher valence edge in AlN"}, "standard_errors": {}, "definitions": {"valence_offset_eV": "The film's valence edge less the substrate's.", "conduction_offset_eV": "The film's conduction edge less the substrate's.", "work_of_separation_J_per_m2": "The energy to part the interface into two relaxed slabs, with the film still strained.", "shortest_distance_across_A": "The shortest distance between an atom of the substrate and one of the film.", "interface_dipole_eV": "How far joining raises the film's levels against the substrate's, from where a common vacuum level puts them."}, "search": ["the learned potential PET-MAD, with D3's dispersion, relaxed 32 placings, and has a work of separation of 2.00 J/m² for this one", "Ba₃Nb₂O₈ ends, before relaxing and in one cell of its face, in Ba, O₃ at 0.7 Å, Nb at 1.3 Å, O at 2.6 Å", "AlN ends, before relaxing and in one cell of its face, in AlN, AlN at 0.9 Å, AlN at 2.7 Å"], "other_endings": [], "bonding": "shortest distance across 1.93 Å (Al–O, the film's atom first); contacts within 1.17 times their covalent radii and 0.7 Å of both atoms' shortest: Al–O 6.4 per nm² at 1.93 Å, N–Ba 6.4 per nm² at 2.61 Å, Al–Ba 3.2 per nm² at 3.01 Å", "structure": {"cell_A": [[6.006, 0.0, 0.0], [-3.003, 5.201, 0.0], [0.0, 0.0, 51.84]], "symbols": "Ba O O O Nb O Ba O Nb O O O Ba Ba O O O Nb O Ba O Nb O O O Ba Ba O O O Nb O Ba O Nb O O O Ba Al N Al N Al N Al N Al N Al N Al N Al N Al N Al N Al N Al N Al N Al N Al N Al N Al N Al N Al N Al N Al N Al N Al N Al N Al N Al N Al N Al N", "substrate_atoms": 39, "positions_from_the_learned_potential_A": [[3.0, 5.2, 6.61], [4.67, 2.22, 7.2], [1.75, 2.94, 7.21], [2.59, 0.05, 7.18], [3.0, 1.73, 7.82], [-2.99, 5.19, 9.04], [-0.01, 3.48, 9.26], [3.01, 1.7, 9.66], [0.0, 0.0, 10.89], [1.5, 4.33, 11.5], [-1.5, 4.33, 11.5], [0.0, 1.74, 11.5], [3.0, 1.73, 12.2], [-0.0, 3.47, 13.59], [1.51, 0.87, 14.29], [4.5, 0.87, 14.29], [3.0, 3.46, 14.29], [-3.0, 5.2, 14.91], [-0.0, 3.47, 16.15], [3.0, 1.73, 16.45], [0.0, 0.0, 16.75], [0.0, 3.47, 17.99], [4.5, 2.6, 18.62], [1.51, 2.6, 18.62], [3.0, 0.01, 18.62], [0.0, 0.0, 19.31], [3.0, 1.73, 20.71], [1.51, 4.34, 21.4], [-1.51, 4.34, 21.4], [0.0, 1.73, 21.4], [-0.01, 3.47, 22.03], [2.28, 2.16, 23.81], [-2.76, 5.06, 23.57], [-0.45, 3.69, 23.79], [3.07, 1.7, 25.43], [1.88, 0.71, 26.48], [4.59, 0.77, 25.19], [3.36, 3.23, 26.48], [0.18, 3.38, 26.24], [-0.04, 3.51, 45.05], [-1.56, 4.38, 45.23], [1.61, 0.82, 44.47], [-0.07, 1.79, 44.42], [0.81, 4.75, 42.57], [2.15, 0.5, 42.61], [2.34, 2.13, 41.72], [0.66, 3.1, 41.71], [0.08, 3.44, 39.93], [-1.6, 4.41, 39.94], [1.58, 0.84, 39.02], [-0.1, 1.81, 39.02], [0.83, 4.74, 37.24], [2.15, 0.5, 37.25], [2.33, 2.14, 36.34], [0.65, 3.11, 36.33], [0.08, 3.44, 34.56], [-1.6, 4.41, 34.57], [1.58, 0.84, 33.65], [-0.1, 1.81, 33.64], [0.83, 4.74, 31.88], [2.15, 0.5, 31.87], [2.33, 2.13, 30.96], [0.66, 3.1, 31.03], [0.1, 3.42, 29.28], [-1.59, 4.4, 29.15], [1.49, 0.88, 28.34], [-0.07, 1.82, 28.37], [4.46, 0.91, 45.05], [2.94, 1.78, 45.23], [3.11, 3.42, 44.47], [1.43, 4.39, 44.42], [-0.69, 2.15, 42.57], [3.66, 3.1, 42.61], [-2.17, 4.73, 41.72], [5.16, 0.5, 41.71], [4.58, 0.84, 39.93], [2.9, 1.8, 39.94], [3.08, 3.44, 39.02], [1.4, 4.41, 39.02], [-0.68, 2.14, 37.24], [3.65, 3.11, 37.25], [-2.18, 4.74, 36.34], [5.16, 0.5, 36.33], [4.58, 0.84, 34.56], [2.9, 1.8, 34.57], [3.08, 3.44, 33.65], [1.4, 4.41, 33.64], [-0.68, 2.13, 31.88], [3.66, 3.11, 31.87], [-2.2, 4.75, 30.96], [5.15, 0.51, 30.97], [4.59, 0.83, 29.13], [2.91, 1.8, 29.15], [3.01, 3.49, 28.34], [1.4, 4.37, 28.37]], "relaxed_positions_A": [[3.0, 5.2, 6.61], [4.67, 2.22, 7.2], [1.75, 2.94, 7.21], [2.59, 0.05, 7.18], [3.0, 1.73, 7.82], [-2.99, 5.19, 9.04], [-0.01, 3.48, 9.26], [3.01, 1.7, 9.66], [0.0, 0.0, 10.89], [1.5, 4.33, 11.5], [-1.5, 4.33, 11.5], [0.0, 1.74, 11.5], [3.0, 1.73, 12.2], [0.0, 3.47, 13.59], [1.51, 0.87, 14.29], [4.5, 0.87, 14.29], [3.0, 3.46, 14.29], [-3.0, 5.2, 14.91], [0.0, 3.47, 16.15], [3.0, 1.73, 16.45], [0.0, 0.0, 16.75], [0.0, 3.47, 17.99], [4.5, 2.6, 18.62], [1.51, 2.6, 18.62], [3.0, 0.01, 18.62], [0.0, 0.0, 19.31], [3.0, 1.73, 20.71], [1.51, 4.34, 21.4], [-1.51, 4.34, 21.4], [0.0, 1.73, 21.4], [-0.0, 3.47, 22.04], [2.29, 2.15, 23.72], [-2.76, 5.07, 23.59], [-0.45, 3.7, 23.79], [3.05, 1.72, 25.38], [1.86, 0.72, 26.42], [4.58, 0.8, 25.17], [3.33, 3.25, 26.42], [0.16, 3.39, 26.25], [-0.05, 3.51, 45.02], [-1.56, 4.38, 45.21], [1.61, 0.82, 44.45], [-0.07, 1.79, 44.39], [0.81, 4.75, 42.55], [2.15, 0.5, 42.59], [2.34, 2.13, 41.69], [0.65, 3.1, 41.68], [0.07, 3.44, 39.91], [-1.6, 4.41, 39.92], [1.57, 0.84, 39.0], [-0.1, 1.81, 38.99], [0.82, 4.74, 37.22], [2.15, 0.51, 37.23], [2.33, 2.14, 36.31], [0.65, 3.11, 36.31], [0.07, 3.44, 34.54], [-1.6, 4.41, 34.54], [1.57, 0.84, 33.63], [-0.1, 1.81, 33.62], [0.83, 4.75, 31.86], [2.15, 0.5, 31.84], [2.33, 2.14, 30.93], [0.66, 3.1, 31.0], [0.1, 3.43, 29.26], [-1.59, 4.4, 29.11], [1.49, 0.88, 28.3], [-0.08, 1.83, 28.33], [4.46, 0.91, 45.02], [2.94, 1.78, 45.21], [3.11, 3.42, 44.45], [1.43, 4.39, 44.39], [-0.69, 2.15, 42.55], [3.65, 3.11, 42.59], [-2.17, 4.73, 41.69], [5.16, 0.5, 41.68], [4.58, 0.84, 39.91], [2.9, 1.81, 39.92], [3.08, 3.44, 39.0], [1.4, 4.41, 38.99], [-0.68, 2.14, 37.22], [3.65, 3.11, 37.23], [-2.18, 4.74, 36.31], [5.15, 0.51, 36.31], [4.58, 0.84, 34.54], [2.9, 1.81, 34.54], [3.08, 3.44, 33.63], [1.4, 4.41, 33.62], [-0.68, 2.13, 31.86], [3.65, 3.11, 31.84], [-2.2, 4.75, 30.93], [5.14, 0.52, 30.93], [4.58, 0.84, 29.1], [2.9, 1.81, 29.11], [3.0, 3.49, 28.3], [1.39, 4.38, 28.33]], "largest_force_eV_per_A": 0.105}, "run_times": ["structure search with the learned potential PET-MAD and D3 (95 atoms): 200 s on 16 vCPUs (AMD EPYC).", "r²SCAN+rVV10 potentials and edges of a bulk crystal in our DFT code, 2 runs (4 to 13 atoms): 4 to 6 s each on 16 vCPUs (AMD EPYC).", "HSE06 band edges of a bulk crystal in our DFT code, 2 runs (4 to 13 atoms): 8 to 11 s each on 16 vCPUs (AMD EPYC, Intel Xeon).", "r²SCAN+rVV10 relaxation of a slab in our DFT code (95 atoms): 1,911 s on 16 vCPUs (Intel Xeon).", "r²SCAN+rVV10 single point of a slab in our DFT code, 3 runs (39 to 95 atoms): 22 to 95 s each on 16 vCPUs (Intel Xeon).", "r²SCAN+rVV10 relaxation of a slab in our DFT code, 2 runs (39 to 56 atoms): 75 to 110 s each on 16 vCPUs (Intel Xeon)."]}